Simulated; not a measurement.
{"series": "Adsorption of water and the alcohols, ROH, on bare α-Al₂O₃(0001)", "what_changes": "the group R", "about": "These values are gathered from the members' own records, and the series may have further members that aren't given here. A pair of members is compared in the methods that have both. The methods disagree on it if two put it in opposite orders, each by more than any stated margin, and it's otherwise too close to tell if one is within that margin. Signs are counted likewise. A percentage is null where the mean size is within the margin. Agreement between methods doesn't show that they're right.", "quantities": [{"quantity": "adsorption energy, in eV", "methods_and_checks": ["Plane-wave PAW DFT, with one adsorbate in a periodic slab's cell. A learned potential proposed the poses, r²SCAN+rVV10 relaxed the best, and the other functionals took its lowest structure, which they relaxed again on metals and left as it was elsewhere, so another form may be lower in them. Each value is for the lowest structure found in which the adsorbate stays whole, counted from the clean slab and the free adsorbate, and is negative for binding. A member that reacted in every start, or in effect in its lowest structure, is missing. Reactions weren't searched for and no barrier was calculated, so a member with no remark on a lower product may be only metastable too. Members can also differ in their cell, as each one's coverage shows, and unlike surfaces in their slab's thickness and in how fully they're ended."], "members": [{"member": "H2O", "note": "0.7 per nm²; O bonded to the surface's Al at 1.93 Å", "r²SCAN+rVV10": -1.43, "rev-vdW-DF2": -1.27, "RPBE-D3": -1.16, "HSE06-D3": -1.38, "ωB97M-V": -1.37}, {"member": "MeOH", "note": "0.7 per nm²; O bonded to the surface's Al at 1.90 Å", "r²SCAN+rVV10": -1.62, "rev-vdW-DF2": -1.46, "RPBE-D3": -1.37, "HSE06-D3": -1.6, "ωB97M-V": -1.61}, {"member": "EtOH", "note": "0.7 per nm²; O bonded to the surface's Al at 1.90 Å", "r²SCAN+rVV10": -1.76, "rev-vdW-DF2": -1.59, "RPBE-D3": -1.53, "HSE06-D3": -1.76, "ωB97M-V": -1.76}, {"member": "iPrOH", "note": "0.7 per nm²; O bonded to the surface's Al at 1.89 Å", "r²SCAN+rVV10": -1.83, "rev-vdW-DF2": -1.64, "RPBE-D3": -1.6, "HSE06-D3": -1.87, "ωB97M-V": -1.84}, {"member": "tBuOH", "note": "0.7 per nm²; O bonded to the surface's Al at 1.88 Å", "r²SCAN+rVV10": -1.88, "rev-vdW-DF2": -1.69, "RPBE-D3": -1.65, "HSE06-D3": -1.93, "ωB97M-V": -1.89}, {"member": "phenol", "note": "0.7 per nm²; O bonded to the surface's Al at 2.01 Å", "r²SCAN+rVV10": -1.79, "rev-vdW-DF2": -1.54, "RPBE-D3": -1.5, "HSE06-D3": -1.88, "ωB97M-V": -1.86}], "agreement": {"margin": 0.05, "all methods": {"on_each_member's_sign": {"agree": 6, "disagree": 0}, "on_each_pair's_order": {"agree": 10, "disagree": 0, "too_close_to_tell": 5}}, "rev-vdW-DF2 against r²SCAN+rVV10": {"on_each_member's_sign": {"agree": 6, "disagree": 0}, "on_each_pair's_order": {"agree": 11, "disagree": 0, "too_close_to_tell": 4}, "mean_difference": 0.187, "mean_absolute_difference_as_percent_of_the_mean_size": 10.9, "mean_absolute_difference_in_changes_between_members_as_percent_of_their_mean_size": 19.2}, "RPBE-D3 against r²SCAN+rVV10": {"on_each_member's_sign": {"agree": 6, "disagree": 0}, "on_each_pair's_order": {"agree": 12, "disagree": 0, "too_close_to_tell": 3}, "mean_difference": 0.25, "mean_absolute_difference_as_percent_of_the_mean_size": 14.5, "mean_absolute_difference_in_changes_between_members_as_percent_of_their_mean_size": 15.1}, "HSE06-D3 against r²SCAN+rVV10": {"on_each_member's_sign": {"agree": 6, "disagree": 0}, "on_each_pair's_order": {"agree": 11, "disagree": 0, "too_close_to_tell": 4}, "mean_difference": -0.0183, "mean_absolute_difference_as_percent_of_the_mean_size": 2.4, "mean_absolute_difference_in_changes_between_members_as_percent_of_their_mean_size": 32.6}, "ωB97M-V against r²SCAN+rVV10": {"on_each_member's_sign": {"agree": 6, "disagree": 0}, "on_each_pair's_order": {"agree": 11, "disagree": 0, "too_close_to_tell": 4}, "mean_difference": -0.00333, "mean_absolute_difference_as_percent_of_the_mean_size": 1.6, "mean_absolute_difference_in_changes_between_members_as_percent_of_their_mean_size": 24.7}}}]}